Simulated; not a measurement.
{"property": "how strain changes a point defect's energies", "host": "rutile GeO2", "formula": "GeO2", "defect": "As on a site of Ge paired with Si on a site of Ge", "symbol": "As_Ge–Si_Ge", "method": "Plane-wave PAW DFT, in a supercell of 144 sites with one k-point away from Γ, Gaussian smearing of 0.01 eV and no symmetry, at 0 K and without vibrations, dispersion or spin–orbit coupling. Each charge starts from its own lowest site, structure and spin, which a search of many sites, rebonded shapes and random moves had found in r²SCAN and HSE06, without strain and with an older build. HSE06 relaxed the atoms to 0.005 eV/Å without strain, and to 0.01 at each strain of the series. DD-r²SCAN and r²SCAN each moved the atoms again, without strain. Each method has its own lattice and elastic constants, and its cutoff's middle is 510 eV in HSE06, 570 eV in DD-r²SCAN and 570 eV in r²SCAN. DD-r²SCAN is a dielectric-dependent global hybrid on r²SCAN, whose 24.9% of exact exchange is the inverse of r²SCAN's optical permittivity. G₀W₀ gives only the slope of the host's gap, on r²SCAN's orbitals and lattice and among 4×4×4 k-points, and warned that its gap or screening isn't converged. Each relaxed cell was searched for lower electronic states. A strained one starts from the unstrained structure and magnetic order, so another form may come lower under strain. Dipoles come from the stress less the perfect supercell's, averaged over the defect's own symmetry. Charged formation energies have Kumagai and Oba's correction, with r²SCAN's static permittivity and its slope in the strain. Their dipoles take the band edge's own slope, in place of the program's estimated offset.", "known_error": "Against measurements, and as a share of their mean size, HSE06 missed the volumes of 12 dopants in Si, Ge, GaAs and diamond by 20% on average, the pressure shifts of 16 levels in Si, Ge, GaAs and InP by 19%, and the traceless dipoles of 6 defects in Si and diamond by 26%, with every clear sign right. Most of those levels' shifts are largely the band's own. No other host was checked, and so no oxide or nitride.", "definitions": "Strain and stress are positive in tension. The conventional cell's a lies along x and its b in the plane of x and y, and tensors are listed as xx, yy, zz, yz, xz and xy. The elastic dipole is minus the formation energy's slope in the strain, with the atoms' chemical potentials fixed. The relaxation volume is that energy's slope in the pressure, where 1 Å³ is 6.24 meV/GPa. It's the crystal's change of volume at a fixed number of sites. An atom's listed neighbours are only its nearest, and may leave out bonds that are over about a tenth longer. A charged defect's values depend on where its electrons go, and have the Fermi level tied to the valence band's top unless they name the conduction band. Where a strain splits either edge, dipoles and slopes take its mean, while the series takes the highest valence state and the lowest conduction one. Under biaxial strain the crystal is a film on the named plane with a free face, and under uniaxial stress a bar along the named direction with free sides, both by linear elasticity. The values hold only for the printed form and its copies under the host's symmetry. Any form on an unlike site or along an unlike bond wasn't strained, though it can lie close in energy and have slopes of the other sign.", "notes": [], "host_crystal": {"space_group": "P4_2/mnm", "a_b_c_Å": {"HSE06": [4.408, 4.408, 2.861], "DD-r²SCAN": [4.369, 4.369, 2.844], "r²SCAN": [4.412, 4.412, 2.87]}, "volume_per_atom_Å3": {"HSE06": 9.27, "DD-r²SCAN": 9.05, "r²SCAN": 9.31}, "bulk_modulus_GPa": {"HSE06": 244, "DD-r²SCAN": 274, "r²SCAN": 241}, "elastic_constants_in_HSE06_GPa": {"C11": 330, "C12": 179, "C13": 183, "C33": 603, "C44": 158, "C66": 261}, "band_gap_eV": {"HSE06": 3.85, "DD-r²SCAN": 5.43, "r²SCAN": 2.5}, "gap_under_pressure_meV_per_GPa": {"HSE06": 52.8, "DD-r²SCAN": 52.1, "r²SCAN": 51.4, "G₀W₀": 64.3}, "dipole_to_add_per_unit_charge_for_the_conduction_band_in_HSE06_eV": [11.6, 11.6, 20.1, 0.0, 0.0, 0.0]}, "states": [{"charge": 1, "net_spin_μB": 0, "structure_in_HSE06": {"point_group_within_0.1_Å": "m", "in_words": "One As has 6 O at 1.82 to 1.86 Å, and lies on a site of Ge, which in the perfect crystal has 6 neighbours at a mean 1.89 Å. One Si has 6 O at 1.78 to 1.94 Å, and lies on a site of Ge, which in the perfect crystal has 6 neighbours at a mean 1.88 Å.", "nearest_atoms_Å": ["Si -1.11 1.11 0.71", "As 1.11 -1.11 -0.71", "O -1.89 0.24 2.05", "O -0.24 1.89 2.05", "O -1.91 0.25 -0.64", "O -0.25 1.91 -0.64", "O -2.39 2.39 0.71", "O 1.95 -1.95 0.67", "O 0.28 -0.28 -2.10", "O 0.26 -0.26 0.67", "O 1.96 -1.96 -2.10", "O -0.19 -2.44 -0.71", "O 2.44 0.19 -0.71"]}, "Bader_charges_and_volumes_in_HSE06": "As +2.99 e and 5.7 Å³; Si +3.31 e and 2.7 Å³; the perfect host's Ge +2.64 e and 5.9 Å³; the perfect host's O -1.32 e and 11.0 Å³", "elastic_dipole_eV": {"HSE06": [-7.2, -7.2, -13.1, -0.1, 0.1, -2.9], "DD-r²SCAN": [-7.9, -7.9, -13.3, -0.1, 0.1, -2.8], "r²SCAN": [-6.9, -6.9, -12.2, -0.1, 0.1, -2.7]}, "relaxation_volume_Å3": {"HSE06": -5.3, "DD-r²SCAN": -5.2, "r²SCAN": -5.2}, "relaxation_volume_with_the_Fermi_level_at_the_conduction_band_Å3": {"HSE06": 3.2, "DD-r²SCAN": 3.2, "r²SCAN": 3.1}, "slopes_of_the_formation_energy": {"meV_per_%_of_biaxial_strain": {"(0 0 1)": {"HSE06": 65, "DD-r²SCAN": 77, "r²SCAN": 64}}, "meV_per_%_of_strain_under_uniaxial_stress": {"[1 0 0]": {"HSE06": 18, "DD-r²SCAN": 20, "r²SCAN": 17}}}}, {"charge": -1, "net_spin_μB": 0, "structure_in_HSE06": {"point_group_within_0.1_Å": "mm2", "in_words": "One Si has 6 O at 1.73 to 1.88 Å, and lies on a site of Ge, which in the perfect crystal has 6 neighbours at a mean 1.89 Å. One As has 6 O at 2.03 to 2.06 Å, and lies on a site of Ge, which in the perfect crystal has 6 neighbours at a mean 1.89 Å.", "nearest_atoms_Å": ["As 0.00 0.00 -1.43", "Si 0.00 0.00 1.43", "O 0.86 -0.86 0.20", "O -0.86 0.86 0.20", "O 0.83 -0.83 2.79", "O -0.83 0.83 2.79", "O -1.33 -1.33 1.41", "O 1.33 1.33 1.41", "O -1.44 -1.44 -1.47", "O 1.44 1.44 -1.47", "O -0.90 0.90 -3.05", "O 0.90 -0.90 -3.05"]}, "Bader_charges_and_volumes_in_HSE06": "Si +3.32 e and 2.6 Å³; As +1.97 e and 9.7 Å³", "elastic_dipole_eV": {"HSE06": [8.1, 8.1, 13.3, 0.0, 0.0, 5.3], "DD-r²SCAN": [9.2, 9.2, 14.6, 0.0, 0.0, 5.8], "r²SCAN": [8.2, 8.2, 13.6, 0.0, 0.0, 5.1]}, "relaxation_volume_Å3": {"HSE06": 5.8, "DD-r²SCAN": 5.9, "r²SCAN": 6.0}, "relaxation_volume_with_the_Fermi_level_at_the_conduction_band_Å3": {"HSE06": -2.6, "DD-r²SCAN": -2.5, "r²SCAN": -2.2}, "slopes_of_the_formation_energy": {"meV_per_%_of_biaxial_strain": {"(0 0 1)": {"HSE06": -80, "DD-r²SCAN": -93, "r²SCAN": -80}}, "meV_per_%_of_strain_under_uniaxial_stress": {"[1 0 0]": {"HSE06": -22, "DD-r²SCAN": -24, "r²SCAN": -21}}}}], "levels": [{"transition": "(+1/-1)", "notes": ["These charges' lowest forms are different centres, on unlike sites, along unlike axes or with their parts exchanged. So this level and its shifts hold only if the defect can move from one to the other.", "In r²SCAN it lies outside the gap."], "above_the_valence_band_eV": {"HSE06": 3.56, "DD-r²SCAN": 4.48, "r²SCAN": 2.56}, "growth_of_its_distance_from_the_valence_band_meV_per_GPa": {"HSE06": 35, "DD-r²SCAN": 34, "r²SCAN": 35}, "growth_of_its_distance_from_the_conduction_band_meV_per_GPa": {"HSE06": 18, "DD-r²SCAN": 18, "r²SCAN": 16}}], "agreement_of_the_methods": "Each of the defect's volumes and slopes has 3 methods. Of the 10 that aren't close to zero, they agree on every sign, and their range is a median 11% of the largest size. They agree on the order of the charges' volumes.", "series_in_HSE06": {"hydrostatic_pressure": {"volume_change_%": [-1.5, 0.0, 1.5], "pressure_GPa": [3.84, 0.0, -3.49], "band_gap_eV": [4.052, 3.854, 3.665], "charge_+1": {"change_in_formation_energy_meV": [-125, 0, 115], "the_same_at_the_conduction_band_meV": [73, 0, -74], "mean_distance_from_As_to_its_6_nearest_O_Å": [1.829, 1.836, 1.843], "mean_distance_from_Si_to_its_6_nearest_O_Å": [1.803, 1.812, 1.821]}, "charge_-1": {"change_in_formation_energy_meV": [135, 0, -133], "mean_distance_from_Si_to_its_6_nearest_O_Å": [1.79, 1.799, 1.808], "mean_distance_from_As_to_its_6_nearest_O_Å": [2.035, 2.044, 2.054]}, "(+1/-1)_between_different_centres_above_the_valence_band_eV": [3.691, 3.561, 3.437]}, "biaxial_strain_on_(0 0 1)": {"strain_%": [-2.0, -1.0, 0.0, 1.0, 2.0], "stress_GPa": [-8.97, -4.23, 0.0, 3.73, 6.98], "volume_change_per_unit_strain": 1.39, "band_gap_eV": [4.126, 3.977, 3.854, 3.756, 3.685], "rise_of_the_valence_top_beyond_its_mean_slope_meV": [-15, -4, 0, -4, -15], "charge_+1": {"change_in_formation_energy_meV": [-178, -76, 0, 49, 68], "the_same_at_the_conduction_band_meV": [94, 47, 0, -49, -101], "mean_distance_from_As_to_its_6_nearest_O_Å": [1.825, 1.831, 1.836, 1.841, 1.846], "mean_distance_from_Si_to_its_6_nearest_O_Å": [1.798, 1.805, 1.812, 1.819, 1.829]}, "charge_-1": {"change_in_formation_energy_meV": [184, 87, 0, -77, -144], "mean_distance_from_Si_to_its_6_nearest_O_Å": [1.783, 1.791, 1.799, 1.807, 1.815], "mean_distance_from_As_to_its_6_nearest_O_Å": [2.031, 2.038, 2.044, 2.051, 2.058]}, "(+1/-1)_between_different_centres_above_the_valence_band_eV": [3.742, 3.643, 3.561, 3.498, 3.456]}, "uniaxial_stress_along_[1 0 0]": {"strain_%": [-1.0, 0.0, 1.0], "stress_GPa": [-2.19, 0.0, 2.19], "volume_change_per_unit_strain": 0.38, "band_gap_eV": [3.891, 3.854, 3.829], "rise_of_the_valence_top_beyond_its_mean_slope_meV": [-7, 0, -6], "charge_+1": {"change_in_formation_energy_meV": [-24, 0, 11], "the_same_at_the_conduction_band_meV": [13, 0, -13], "mean_distance_from_As_to_its_6_nearest_O_Å": [1.835, 1.836, 1.838], "mean_distance_from_Si_to_its_6_nearest_O_Å": [1.81, 1.812, 1.814]}, "charge_-1": {"change_in_formation_energy_meV": [28, 0, -18], "mean_distance_from_Si_to_its_6_nearest_O_Å": [1.797, 1.799, 1.802], "mean_distance_from_As_to_its_6_nearest_O_Å": [2.043, 2.044, 2.046]}, "(+1/-1)_between_different_centres_above_the_valence_band_eV": [3.587, 3.561, 3.547]}}, "run_times": ["HSE06 relaxation and search for lower states of the perfect supercell, in the DFT code (144 atoms): 21 s on one H200.", "HSE06 relaxation and search for lower states, in the DFT code, 2 runs (144 atoms): 26 to 28 s each on one H100.", "HSE06 relaxations and searches for lower states under strain of the perfect supercell, in the DFT code, 2 runs (144 atoms): 35 to 42 s each on one H200.", "HSE06 relaxations and searches for lower states under strain of the perfect supercell, in the DFT code (144 atoms): 75 s on one H100.", "HSE06 relaxations and searches for lower states under strain, in the DFT code, 2 runs (144 atoms): 150 to 162 s each on one H100.", "DD-r²SCAN relaxation and search for lower states of the perfect supercell, in the DFT code (144 atoms): 28 s on one H200.", "DD-r²SCAN relaxation and search for lower states, in the DFT code, 2 runs (144 atoms): 37 to 38 s each on one H100.", "r²SCAN relaxation and search for lower states of the perfect supercell, in the DFT code (144 atoms): 155 s on 8 vCPUs (Intel Xeon).", "r²SCAN relaxation and search for lower states, in the DFT code, 2 runs (144 atoms): 195 to 209 s each on 8 vCPUs (AMD EPYC 9755)."]}